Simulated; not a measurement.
{"reaction": "MoO2Cl2 + H2S → MoO(OH)(SH)Cl2", "what": "Addition in the gas: the H–SH bond of H2S adds across Mo=O, with SH going to Mo.", "about": "One reaction of two uncharged molecules in the gas. The first is a precursor for atomic layer or chemical vapour deposition, a fragment of one or the product of its earlier exchanges, and the other a co-reactant, etchant, by-product or radical that it may meet. Such reactions run where doses overlap, and are only analogues of those on a surface. The reaction was listed by rule, so the same pair may react faster in another way, and its molecules may never have been made. Each is taken as a monomer, though some, such as BH3 and many of Al's, dimerise. Formulas show which atoms are joined, and no multiple bonds.", "method": {"program": "PySCF 2.15.1, in Gaussian basis sets with density fitting. Elements beyond Kr have scalar-relativistic core potentials, and lighter ones no relativity.", "search": "The learned potential OrbMol-v2 searched each molecule's shapes, conformers and spins. It sought the path from random guesses with the bonds half made, and by drawing the free molecules together, and followed each saddle down on both sides. Isomers of one complex are taken to interconvert freely.", "structures": "The lowest few forms of each molecule and the lowest path's saddles were relaxed in ωB97X-D3(BJ), in def2-TZVP with def2-SVP on C and H. So were that path's intermediates, and the reactants' complex and the deepest one where the potential binds them by over 34 kJ/mol, in one whole spin. That functional also gave the harmonic vibrations (by finite differences), the dipoles, the Mayer bond orders and the Hirshfeld charges, whose free atoms are spherical, spin-restricted Hartree–Fock ones.", "energies": "Single points on those structures in def2-TZVPD, with no counterpoise correction. ωB97M-V is the main method, and each molecule has the spin that is lowest in it. Open shells are unrestricted, and so is a singlet saddle, pair's complex or molecule with a partly filled d shell, where ωB97X-D3(BJ) finds that lower. Those states were tested for stability only in that functional, from which the others start. The d⁰ molecules of Cr, Ru and Os were tested too, unless a doubt says otherwise, but are taken as open shells only where all four functionals prefer that by 8 kJ/mol or more, since exact exchange favours it. Other singlet molecules are restricted and untested. r²SCAN has no exact exchange, and usually puts barriers too low. Spin–orbit coupling is left out, but for the levels of free O, OH and halogen atoms, which are from separate first-order PBE0 runs in our DFT code.", "CCSD(T)": "On restricted Hartree–Fock orbitals with a frozen core, in def2-TZVPP, plus MP2's change on going to def2-QZVPP. It isn't extrapolated to a complete basis. Transition metals' outer s and p shells, and the d shells of Ga to Br and In to I, are correlated in these valence bases with no counterpoise correction, which overbinds their saddles and complexes (by up to 26 kJ/mol, or 39%, in a few tests in MP2).", "thermal_terms": "Ideal gases at 1 bar, of rigid rotors with unscaled harmonic vibrations, each in one conformer. The entropy of modes under about 100 cm⁻¹ is damped by Grimme's formula. All the methods share these terms.", "rates": "Transition-state theory from the free reactants over each saddle, with Eckart's tunnelling. That is in series with their meeting, as hard spheres 5 Å across, and with the products' parting, by detailed balance with such a meeting (or for a single product, with its falling apart at kT/h). They're forward rates, in the limit of high pressure, with any complex in a steady state. An error of 10 kJ/mol changes one eightfold at 300 °C. The shared entropies' error can be tenfold too, and isn't in the spread."}, "known_errors": ["Against measurements on small molecules, ωB97M-V missed three of our five marks. Its reaction enthalpies are off by 7 kJ/mol on average (8%) in 27 cases with no transition metal, which passed, and by 20 (24%) in 14 with one, which missed. Its 16 rates of abstraction are off threefold on average, which passed. Its 12 other rates are off twentyfold, and their changes between like cases by 106%, which missed. The worst are its only two of transition metals: Ti(NMe2)4 with NH3 is ten million times too slow, for no known reason, and Fe(CO)4 with H2, which changes spin, 20,000 times too fast. Its 20 activation energies are off by 7 kJ/mol (42%), which missed. In that order CCSD(T), which lacks that Ti case, is off by 6%, 16%, elevenfold, eightfold and 21%. Four more cases have no calculated rate. Nearly all the rates are of silanes and germanes, and none is of Mo, W, Ru, Rh or Ir, nor of an exchange between centres, a silylation, an addition to an oxo or a transfer of O.", "In 47 random cases with a rate, most of them small, a separate search from other random starts gave one over ten times higher in 1 (2%), by 300,000 times, and over ten times lower in 2.", "DFT refines only the potential's lowest saddle for a stage, unless that fails. "], "molecules": {"MoO2Cl2": {"spin": "singlet", "charges_e": ["Mo +0.89"], "dipole_D": 1.02, "symmetry_number": 2}, "H2S": {"spin": "singlet", "reacting_bonds": ["H–S 1.34 Å, order 0.99"], "dipole_D": 1.16, "symmetry_number": 2}, "MoO(OH)(SH)Cl2": {"spin": "singlet", "reacting_bonds": ["Mo–S 2.37 Å, order 1.09", "H–O 0.97 Å, order 0.94"], "charges_e": ["Mo +0.83"], "dipole_D": 2.05, "symmetry_number": 1}}, "the_parted_bond_in_the_product": "H–S 2.67 Å, order 0.00", "reaction_enthalpy_at_298_K_kJ_mol": {"ωB97M-V": 23.8, "PW6B95-D3(BJ)": 15.8, "PBE0-D3(BJ)": 10.5, "r²SCAN-D4": 11.4, "CCSD(T)": 32.3, "range": "21.8 kJ/mol, 116% of their mean size", "signs": "agree"}, "of_which_zero_point_kJ_mol": 14.6, "reaction_entropy_at_298_K_J_mol_K": -149.2, "ωB97M-V_reaction_free_energy_at_1_bar_kJ_mol": {"100 °C": 79.6, "200 °C": 94.5, "300 °C": 109.1, "400 °C": 123.4}, "paths": [{"whole_spin": "singlet", "tries": 192, "path": "The lowest found. A lower one may exist.", "stages": [{"saddle_between": "the reactants' complex and the product, by descents in DFT", "imaginary_mode_cm-1": "1503i", "enthalpy_over_the_free_reactants_at_298_K_kJ_mol": {"ωB97M-V": 92.5, "PW6B95-D3(BJ)": 82.0, "PBE0-D3(BJ)": 69.9, "r²SCAN-D4": 65.6, "CCSD(T)": 93.5, "range": "27.9 kJ/mol, 35% of their mean size", "signs": "agree"}, "of_which_zero_point_kJ_mol": -0.3, "entropy_at_298_K_J_mol_K": -151.8, "parting": ["H–S 1.64 Å, order 0.50"], "forming": ["Mo–S 2.60 Å, order 0.77", "H–O 1.21 Å, order 0.43"], "charge_on_the_first_reactants_atoms_e": -0.07, "structure_Å": "Mo 0.00 0.00 0.00; Cl -0.36 0.05 2.23; Cl -2.19 -0.45 -0.44; O 1.04 1.42 -0.20; O 0.89 -1.35 -0.31; S -0.07 0.75 -2.48; H -1.19 1.48 -2.36; H 0.81 1.58 -1.38"}]}], "rates": {"°C": [100, 200, 300, 400], "log10_rate_constant_cm3_per_molecule_and_s": {"ωB97M-V": [-26.5, -24.0, -22.2, -20.9], "PW6B95-D3(BJ)": [-25.1, -22.8, -21.2, -20.0], "PBE0-D3(BJ)": [-23.4, -21.5, -20.1, -19.1], "r²SCAN-D4": [-22.8, -21.0, -19.7, -18.8], "CCSD(T)": [-26.7, -24.1, -22.3, -20.9], "range": [3.9, 3.1, 2.6, 2.1]}, "ωB97M-V_log10_chance_per_collision": [-17.2, -14.6, -12.9, -11.6], "ωB97M-V_limited_at_300_°C_by": "a saddle", "ωB97M-V_tunnelling_factor_at_the_highest_saddle": [5.9, 2.7, 1.9, 1.6]}, "doubts": ["A single product has to lose its energy in collisions, so at a reactor's low pressure the rate can be far lower, or the product may fall apart in another way."], "run_times": ["search over shapes, conformers and spins, with the learned potential OrbMol-v2, 3 runs (3 to 8 atoms): 6 to 38 s each on 4 vCPUs (AMD EPYC, Intel Xeon).", "ωB97X-D3(BJ) relaxations and vibrations, and single points in four functionals, in PySCF, 2 runs (5 to 8 atoms): 182 to 907 s each on 8 vCPUs (AMD EPYC, Intel Xeon).", "ωB97X-D3(BJ) relaxations and vibrations, and single points in four functionals, in PySCF (3 atoms): 7 s on 4 vCPUs (Intel Xeon).", "search for a reaction's path, with the learned potential OrbMol-v2, 2 runs (8 atoms): 82 to 261 s each on 16 vCPUs (AMD EPYC, Intel Xeon).", "ωB97X-D3(BJ) saddle search and vibrations, and single points in four functionals, in PySCF (8 atoms): 1,176 s on 8 vCPUs (AMD EPYC).", "CCSD(T) in a triple-zeta basis, and MP2 in that and a quadruple-zeta one, in PySCF, 2 runs (8 atoms): 986 to 1,655 s each on 16 vCPUs (AMD EPYC).", "CCSD(T) in a triple-zeta basis, and MP2 in that and a quadruple-zeta one, in PySCF (5 atoms): 304 s on 8 vCPUs (AMD EPYC).", "CCSD(T) in a triple-zeta basis, and MP2 in that and a quadruple-zeta one, in PySCF (3 atoms): 4 s on 4 vCPUs (AMD EPYC)."]}